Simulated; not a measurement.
{"formula": "CmOAt", "space_group": "P4/nmm", "property": "magnetic ground state among collinear orders", "method": {"name": "r²SCAN+rVV10", "program": "dft", "known_error": "On compounds of Ce, Yb and the actinides in our tests, it told rightly whether a magnet has a net moment or is an antiferromagnet in 29 of 41, and gave moments to 30 of 43 that have no magnetic order."}, "notes": ["The moments are spins alone, and a site's is that within a sphere whose radius is about 0.4 of its atom's shortest bond.", "The values with spin–orbit coupling rest on a further run, with no atom moved and the spins started along c. All the others leave it out.", "Nearly all the compounds of At and Cm from which the hull is built are copies of like elements' compounds, so a missing competing phase is likelier than usual.", "Spin–orbit coupling, left out unless a result names it, is strong in At. In our r²SCAN tests it raised four astatides' formation energies by 0.2 eV per At atom, lowered KAtF₄'s by as much, and narrowed the astatides' gaps by up to 0.9 eV.", "The fillings of the 5f orbitals in these states weren't compared, so some of the difference between them may not be a coupling of the spins.", "The gap in r²SCAN+rVV10 is typically 20 to 30% too narrow, by our tests.", "With spin–orbit coupling a gap in r²SCAN+rVV10 is usually too narrow, so it needn't be nearer the real one than the gap without."], "caution": "Some of these results are doubtful; see the notes after them.", "structure": {"origin_choice": 2, "cell": {"a": 4.045, "c": 9.5}, "sites": [["Cm", "2c", 0.25, 0.25, 0.1208], ["O", "2a", 0.75, 0.25, 0], ["At", "2c", 0.25, 0.25, 0.6717]], "relaxed_in": "r²SCAN+rVV10", "starting_structure": "a guess, made by putting other elements into another crystal's structure, with its cell estimated from like compounds, by learned potentials and a fit to DFT's volumes"}, "values": {"magnetic_order": "antiferromagnetic", "kind_of_order_is_decided_in_this_method": true, "net_moment_μB_per_formula_unit": 0.0, "site_moments_μB": {"Cm": [6.36, -6.36]}, "with_spin_orbit": {"sizes_of_spin_moments_μB": {"Cm": 6.18}}, "without_it_on_the_same_k_points": {"sizes_of_spin_moments_μB": {"Cm": 6.36}}, "list_of_orders": [{"order": "the ground state's order (spins opposed in all of the Cm–Cm pairs at 3.68 Å, none at 4.04 Å and all at 7.75 Å)", "energy_meV_per_magnetic_atom": -26}, {"order": "spins opposed in all of the Cm–Cm pairs at 3.68 Å, none at 4.04 Å and none at 7.75 Å", "energy_meV_per_magnetic_atom": -26}, {"order": "spins opposed in half of the Cm–Cm pairs at 3.68 Å, all at 4.04 Å and half at 7.75 Å", "energy_meV_per_magnetic_atom": -24}, {"order": "spins opposed in half of the Cm–Cm pairs at 3.68 Å, half at 4.04 Å and half at 7.75 Å", "energy_meV_per_magnetic_atom": -18.5}, {"order": "parallel spins", "energy_meV_per_magnetic_atom": 0}]}, "ground_state": {"method": "r²SCAN+rVV10", "program": "dft", "energy_above_hull_meV_per_atom": 0}, "notes_on_the_results": {"notes": ["By their coarse meshes of k-points, the list's energies can be several meV off.", "Spins are opposed in all of the Cm–Cm pairs at 3.67 Å and in none at 4.05 Å. The spins form alternating (001) layers, 2.3 to 7.2 Å apart.", "This is the lowest state found from seven collinear starts. The list's distances and energies, per Cm, are from rougher runs with fewer k-points, on the structure relaxed from parallel spins. With the two compared states relaxed and with the full k-points, this state lies 27 meV per Cm below parallel spins. The list leaves out further states, from −11.9 up."]}}